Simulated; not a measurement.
{"series": "Adsorption of chlorinating gases on hydroxylated anatase TiO₂(001), with 4.7 terminal OH per nm²", "what_changes": "the gas", "about": "These values are gathered from the members' own records, and the series may have further members that aren't given here. A pair of members is compared in the methods that have both. The methods disagree on it if two put it in opposite orders, each by more than any stated margin, and it's otherwise too close to tell if one is within that margin. Signs are counted likewise. A percentage is null where the mean size is within the margin. Agreement between methods doesn't show that they're right.", "quantities": [{"quantity": "adsorption energy, in eV", "methods_and_checks": ["Plane-wave PAW DFT, with one adsorbate in a periodic slab's cell. A learned potential proposed the poses, r²SCAN+rVV10 relaxed the best, and the other functionals took its lowest structure, which they relaxed again on metals and left as it was elsewhere, so another form may be lower in them. Each value is for the lowest structure found in which the adsorbate stays whole, counted from the clean slab and the free adsorbate, and is negative for binding. A member that reacted in every start, or in effect in its lowest structure, is missing. Reactions weren't searched for and no barrier was calculated, so a member with no remark on a lower product may be only metastable too. Members can also differ in their cell, as each one's coverage shows, and unlike surfaces in their slab's thickness and in how fully they're ended."], "members": [{"member": "HCl", "note": "0.8 per nm²; hydrogen-bonded; its class is unchecked against measurements", "r²SCAN+rVV10": -0.53, "rev-vdW-DF2": -0.49, "RPBE-D3": -0.47, "HSE06-D3": -0.54, "ωB97M-V": -0.38}, {"member": "Cl2", "note": "0.8 per nm²; hydrogen-bonded; its class is unchecked against measurements", "r²SCAN+rVV10": -0.35, "rev-vdW-DF2": -0.3, "RPBE-D3": -0.27, "HSE06-D3": -0.3, "ωB97M-V": -0.22}, {"member": "SOCl2", "note": "0.8 per nm²; hydrogen-bonded; its class is unchecked against measurements", "r²SCAN+rVV10": -0.57, "rev-vdW-DF2": -0.45, "RPBE-D3": -0.45, "HSE06-D3": -0.67, "ωB97M-V": -0.62}], "agreement": {"margin": 0.05, "all methods": {"on_each_member's_sign": {"agree": 3, "disagree": 0}, "on_each_pair's_order": {"agree": 2, "disagree": 0, "too_close_to_tell": 1}}, "rev-vdW-DF2 against r²SCAN+rVV10": {"on_each_member's_sign": {"agree": 3, "disagree": 0}, "on_each_pair's_order": {"agree": 2, "disagree": 0, "too_close_to_tell": 1}, "mean_difference": 0.07, "mean_absolute_difference_as_percent_of_the_mean_size": 14.5, "mean_absolute_difference_in_changes_between_members_as_percent_of_their_mean_size": 36.4}, "RPBE-D3 against r²SCAN+rVV10": {"on_each_member's_sign": {"agree": 3, "disagree": 0}, "on_each_pair's_order": {"agree": 2, "disagree": 0, "too_close_to_tell": 1}, "mean_difference": 0.0867, "mean_absolute_difference_as_percent_of_the_mean_size": 17.9, "mean_absolute_difference_in_changes_between_members_as_percent_of_their_mean_size": 27.3}, "HSE06-D3 against r²SCAN+rVV10": {"on_each_member's_sign": {"agree": 3, "disagree": 0}, "on_each_pair's_order": {"agree": 2, "disagree": 0, "too_close_to_tell": 1}, "mean_difference": -0.02, "mean_absolute_difference_as_percent_of_the_mean_size": 11.0, "mean_absolute_difference_in_changes_between_members_as_percent_of_their_mean_size": 68.2}, "ωB97M-V against r²SCAN+rVV10": {"on_each_member's_sign": {"agree": 3, "disagree": 0}, "on_each_pair's_order": {"agree": 2, "disagree": 0, "too_close_to_tell": 1}, "mean_difference": 0.0767, "mean_absolute_difference_as_percent_of_the_mean_size": 22.8, "mean_absolute_difference_in_changes_between_members_as_percent_of_their_mean_size": 90.9}}}]}